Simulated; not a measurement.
{"material": "Fm-3m LiCl(100) on I-42d CuBS₂(101)", "family": "junctions of semiconductors and insulators", "design": {"substrate": "CuBS2", "film": "LiCl", "fit": 1}, "method": "One abrupt interface between two stoichiometric slabs in vacuum, at 0 K, with the film strained to the substrate. Indices are on the axes of each space group's standard setting. Each crystal was relaxed beforehand in r²SCAN+rVV10 in VASP. The learned potential PET-MAD ranked its faces and endings, and with D3 chose the arrangement, and but for magnetic metals and some other magnets set the film's thinning and inner displacements and each slab's far face, which DFT holds as they are. r²SCAN+rVV10 in our DFT code (PAW, 480 eV, dipole correction) relaxed up to 6 Å on each side of the interface, and the same atoms of each slab alone, for up to three pairs of endings. The values are those of the pair with the highest work of separation less the cost of its two cuts, which is the potential's less what the bare slabs gain in DFT. Band edges are those of the unstrained bulk crystals in HSE06, plus any spin–orbit shift from r²SCAN in VASP, lined up by the atoms' potentials in each slab's middle, and followed to the interface along any field there.", "check_against_measurements": {"summary": "The valence offsets were compared with published measurements on 103 pairs, whatever face was measured, and the conduction offsets on 40, many of them derived from measured gaps. They were 0.91 and 0.93 eV off (root mean square). Half of the valence offsets were within 0.38 eV, but 19 missed by over 1 eV, and the worst by 3.9 eV. Sorted afterwards, those with a face that is said to be made neutral by a partly filled plane, or with a warning of a field, did no better than predicting no change, and those with a gap of over 6 eV were about 1.2 eV off. The work and the dipole are unchecked. About a fifth of the library was added after this comparison: most of its magnets, ordered alloys and semimetals, every crystal of over 24 atoms, and those with Pr, Nd or a noble gas.", "properties": {"valence offset": {"bar": "missed, with a mean error in a change of 0.92 eV, against a bar of 0.35 and 1.76 for predicting no change", "least_change_taken_as_resolved": "0.95 eV"}, "conduction offset": {"bar": "missed, with a mean error in a change of 0.70 eV, against a bar of 0.35 and 1.42 for predicting no change", "least_change_taken_as_resolved": "0.95 eV"}}}, "known_limit": "Our DFT code often warns that a k-mesh, which is shifted off Γ, lacks the crystal's symmetry. For 107 bulk crystals with that warning, the HSE06 gaps were within 0.1 eV of VASP's. Its effect on the slabs is untested.", "warnings": ["Nothing tests how far the two crystals would react in time, or whether this interface could be grown. Other faces, endings or oxygen contents can give very different values."], "substrate": {"formula": "CuBS2", "space_group": "I-42d", "lattice_lengths_A": [4.974, 4.974, 9.012], "face": "(101)", "cells_in_the_ending": 1, "outer_planes_before_relaxing": "Cu, S at 0.5 Å, Cu at 1.1 Å, S at 1.9 Å", "on_the_relaxed_bare_face": "each element's outermost atom lies at a depth of 0.0 Å for S, 0.1 Å for Cu and 1.8 Å for B", "hse06_gap_eV": 2.74, "r2scan_rvv10_gap_without_spin_orbit_coupling_eV": 1.91, "spin_orbit_coupling_included": true, "bare_ionisation_energy_eV": 5.6, "bare_electron_affinity_eV": 2.87}, "film": {"formula": "LiCl", "space_group": "Fm-3m", "lattice_lengths_A": [5.083, 5.083, 5.083], "face": "(100)", "cells_in_the_ending": 1, "outer_planes_before_relaxing": "LiCl, LiCl at 2.5 Å", "on_the_relaxed_bare_face": "each element's outermost atom lies at a depth of 0.0 Å for Cl and 0.2 Å for Li", "note": "The lattice lengths are the unstrained crystal's, and the bare levels the strained film's.", "hse06_gap_eV": 7.89, "r2scan_rvv10_gap_without_spin_orbit_coupling_eV": 7.33, "spin_orbit_coupling_included": false, "bare_ionisation_energy_eV": 7.88, "bare_electron_affinity_eV": -0.01}, "fit": "4 cells of LiCl(100) on 2 of CuBS₂(101), with [001] along [010], in 51.2 Å² and 144 atoms; the film is strained by +1.3% and −2.1% in the plane and +0.6% along its normal", "values": {"valence_offset_eV": -3.71, "conduction_offset_eV": 1.45, "work_of_separation_J_per_m2": 0.35, "shortest_distance_across_A": 2.37, "interface_dipole_eV": -1.43, "alignment": "straddling (type I), with the lower conduction edge in CuBS₂ and the higher valence edge in CuBS₂"}, "standard_errors": {}, "definitions": {"valence_offset_eV": "The film's valence edge less the substrate's.", "conduction_offset_eV": "The film's conduction edge less the substrate's.", "work_of_separation_J_per_m2": "The energy to part the interface into two relaxed slabs, with the film still strained.", "shortest_distance_across_A": "The shortest distance between an atom of the substrate and one of the film.", "interface_dipole_eV": "How far joining raises the film's levels against the substrate's, from where a common vacuum level puts them."}, "search": ["the learned potential PET-MAD, with D3's dispersion, relaxed 32 placings of 2 pairs of endings, and has a work of separation of 0.45 J/m² for this one", "CuBS₂ ends, before relaxing and in one cell of its face, in Cu, S at 0.5 Å, Cu at 1.1 Å, S at 1.9 Å", "LiCl ends, before relaxing and in one cell of its face, in LiCl, LiCl at 2.5 Å"], "other_endings": ["in the same DFT with CuBS₂ ending in S, B at 0.3 Å, S at 0.9 Å, B at 1.4 Å, which ranks 0.16 J/m² behind: valence offset −1.51 eV, conduction offset +3.64 eV, dipole −0.02 eV and work of separation 0.19 J/m², with a bare ionisation energy of 6.38 eV for CuBS₂ and Li–S nearest across (its joined cell's furthest atom, of B, moved 0.69 Å)"], "bonding": "shortest distance across 2.37 Å (Cl–Cu, the film's atom first); contacts within 1.17 times their covalent radii and 0.7 Å of both atoms' shortest: Cl–Cu 3.9 per nm² at 2.37–2.44 Å, Li–S 2.0 per nm² at 2.51 Å", "structure": {"cell_A": [[4.974, 0.0, 0.0], [0.0, 10.294, 0.0], [0.0, 0.0, 56.0]], "symbols": "S B S B S Cu S Cu S B S B S Cu S Cu S B S B S Cu S Cu S B S B S Cu S Cu S B S B S Cu S Cu S B S B S Cu S Cu S B S B S Cu S Cu S B S B S Cu S Cu S B S B S Cu S Cu S B S B S Cu S Cu Li Cl Li Cl Li Cl Li Cl Li Cl Li Cl Li Cl Li Cl Li Cl Li Cl Li Cl Li Cl Li Cl Li Cl Li Cl Li Cl Li Cl Li Cl Li Cl Li Cl Li Cl Li Cl Li Cl Li Cl Li Cl Li Cl Li Cl Li Cl Li Cl Li Cl Li Cl Li Cl", "substrate_atoms": 80, "positions_from_the_learned_potential_A": [[1.21, 3.15, 7.42], [0.27, 4.5, 8.24], [3.47, 1.06, 8.05], [2.46, 2.56, 8.72], [3.65, 4.15, 9.07], [4.91, 0.73, 9.79], [1.52, 2.24, 10.38], [0.01, 3.86, 10.88], [3.73, 0.42, 11.69], [2.48, 1.87, 12.01], [3.47, 3.47, 12.54], [2.49, 5.06, 13.09], [1.24, 1.37, 13.4], [0.0, 3.08, 14.18], [1.51, 4.67, 14.72], [2.49, 1.11, 15.27], [3.73, 2.82, 16.04], [2.49, 4.28, 16.35], [0.98, 0.72, 16.9], [0.0, 2.31, 17.44], [1.24, 3.77, 17.76], [2.49, 0.34, 18.53], [3.99, 1.93, 19.08], [2.49, 3.51, 19.62], [1.24, 0.08, 20.4], [0.0, 1.54, 20.71], [0.98, 3.13, 21.25], [0.0, 4.72, 21.8], [3.73, 1.03, 22.11], [2.49, 2.74, 22.89], [4.0, 4.33, 23.42], [4.94, 0.73, 24.0], [1.23, 2.47, 24.71], [0.01, 3.92, 25.04], [3.45, 0.36, 25.66], [2.42, 1.97, 26.14], [3.72, 3.42, 26.42], [0.22, 0.24, 27.02], [1.72, 1.63, 27.85], [0.04, 2.95, 28.16], [3.7, 8.29, 7.42], [2.76, 9.65, 8.24], [0.98, 6.21, 8.05], [4.95, 7.71, 8.72], [1.17, 9.3, 9.07], [2.42, 5.88, 9.79], [4.0, 7.39, 10.38], [2.49, 9.0, 10.88], [1.24, 5.57, 11.69], [4.97, 7.02, 12.01], [0.98, 8.61, 12.54], [0.0, 10.2, 13.09], [3.73, 6.52, 13.4], [2.49, 8.23, 14.18], [3.99, 9.82, 14.72], [0.0, 6.26, 15.27], [1.24, 7.97, 16.04], [0.0, 9.43, 16.35], [3.47, 5.87, 16.9], [2.49, 7.46, 17.44], [3.73, 8.92, 17.76], [0.0, 5.49, 18.53], [1.51, 7.07, 19.08], [0.0, 8.66, 19.62], [3.73, 5.23, 20.4], [2.49, 6.69, 20.71], [3.47, 8.28, 21.25], [2.49, 9.86, 21.8], [1.24, 6.18, 22.11], [0.0, 7.89, 22.89], [1.51, 9.47, 23.45], [2.48, 5.9, 23.98], [3.72, 7.63, 24.74], [2.49, 9.07, 25.1], [0.97, 5.52, 25.59], [4.93, 7.12, 26.16], [1.21, 8.57, 26.51], [2.7, 5.32, 26.92], [4.23, 6.64, 27.85], [2.27, 7.54, 28.13], [4.4, 9.32, 48.4], [1.91, 9.32, 48.58], [1.92, 9.33, 46.03], [4.4, 9.32, 45.97], [4.4, 9.32, 43.44], [1.91, 9.32, 43.44], [1.91, 9.32, 40.88], [4.4, 9.32, 40.88], [4.4, 9.32, 38.33], [1.91, 9.32, 38.33], [1.91, 9.32, 35.77], [4.4, 9.32, 35.77], [4.39, 9.29, 33.22], [1.9, 9.25, 33.23], [1.89, 9.45, 30.79], [4.38, 9.43, 30.54], [4.4, 4.18, 48.4], [1.91, 4.17, 48.58], [1.92, 4.18, 46.03], [4.4, 4.17, 45.97], [4.4, 4.17, 43.44], [1.91, 4.17, 43.44], [1.91, 4.17, 40.88], [4.4, 4.17, 40.88], [4.4, 4.17, 38.33], [1.91, 4.17, 38.33], [1.91, 4.17, 35.77], [4.4, 4.17, 35.77], [4.41, 4.19, 33.34], [1.92, 4.25, 33.12], [1.92, 3.94, 30.67], [4.42, 3.92, 30.2], [1.91, 1.6, 48.4], [4.4, 1.6, 48.58], [4.41, 1.61, 46.03], [1.91, 1.6, 45.97], [1.91, 1.6, 43.44], [4.4, 1.6, 43.44], [4.4, 1.6, 40.88], [1.91, 1.6, 40.88], [1.91, 1.6, 38.33], [4.4, 1.6, 38.33], [4.4, 1.6, 35.77], [1.91, 1.6, 35.77], [1.91, 1.58, 33.35], [4.39, 1.63, 33.31], [4.38, 1.53, 30.89], [1.91, 1.56, 30.99], [1.91, 6.75, 48.4], [4.4, 6.75, 48.58], [4.41, 6.75, 46.03], [1.91, 6.74, 45.97], [1.91, 6.75, 43.44], [4.4, 6.75, 43.44], [4.4, 6.75, 40.88], [1.91, 6.75, 40.88], [1.91, 6.75, 38.33], [4.4, 6.75, 38.33], [4.4, 6.75, 35.77], [1.91, 6.75, 35.77], [1.9, 6.75, 33.28], [4.39, 6.72, 33.04], [4.41, 6.99, 30.4], [1.88, 6.87, 30.39]], "relaxed_positions_A": [[1.21, 3.15, 7.42], [0.27, 4.5, 8.24], [3.47, 1.06, 8.05], [2.46, 2.56, 8.72], [3.65, 4.15, 9.07], [4.91, 0.73, 9.79], [1.52, 2.24, 10.38], [0.01, 3.86, 10.88], [3.73, 0.42, 11.69], [2.48, 1.87, 12.01], [3.47, 3.47, 12.54], [2.49, 5.06, 13.09], [1.24, 1.37, 13.4], [0.0, 3.08, 14.18], [1.51, 4.67, 14.72], [2.49, 1.11, 15.27], [3.73, 2.82, 16.04], [2.49, 4.28, 16.35], [0.98, 0.72, 16.9], [0.0, 2.31, 17.44], [1.24, 3.77, 17.76], [2.49, 0.34, 18.53], [3.99, 1.93, 19.08], [2.49, 3.51, 19.62], [1.24, 0.08, 20.4], [0.0, 1.54, 20.71], [0.98, 3.13, 21.25], [0.0, 4.72, 21.8], [3.73, 1.03, 22.11], [2.49, 2.74, 22.89], [3.99, 4.33, 23.42], [4.94, 0.74, 24.0], [1.23, 2.47, 24.7], [0.0, 3.92, 25.03], [3.45, 0.37, 25.66], [2.41, 1.97, 26.14], [3.72, 3.41, 26.42], [0.21, 0.23, 27.02], [1.73, 1.64, 27.86], [0.03, 2.94, 28.14], [3.7, 8.29, 7.42], [2.76, 9.65, 8.24], [0.98, 6.21, 8.05], [4.95, 7.71, 8.72], [1.17, 9.3, 9.07], [2.42, 5.88, 9.79], [4.0, 7.39, 10.38], [2.49, 9.0, 10.88], [1.24, 5.57, 11.69], [4.97, 7.02, 12.01], [0.98, 8.61, 12.54], [0.0, 10.2, 13.09], [3.73, 6.52, 13.4], [2.49, 8.23, 14.18], [3.99, 9.82, 14.72], [0.0, 6.26, 15.27], [1.24, 7.97, 16.04], [0.0, 9.43, 16.35], [3.47, 5.87, 16.9], [2.49, 7.46, 17.44], [3.73, 8.92, 17.76], [0.0, 5.49, 18.53], [1.51, 7.07, 19.08], [0.0, 8.66, 19.62], [3.73, 5.23, 20.4], [2.49, 6.69, 20.71], [3.47, 8.28, 21.25], [2.49, 9.86, 21.8], [1.24, 6.18, 22.11], [0.0, 7.89, 22.89], [1.5, 9.48, 23.45], [2.47, 5.9, 23.98], [3.71, 7.63, 24.74], [2.49, 9.07, 25.1], [0.96, 5.52, 25.6], [4.91, 7.12, 26.16], [1.21, 8.57, 26.51], [2.66, 5.3, 26.92], [4.21, 6.64, 27.85], [2.26, 7.54, 28.11], [4.4, 9.32, 48.41], [1.91, 9.31, 48.59], [1.91, 9.32, 46.04], [4.4, 9.31, 45.97], [4.4, 9.32, 43.45], [1.91, 9.32, 43.45], [1.91, 9.32, 40.89], [4.4, 9.32, 40.89], [4.4, 9.32, 38.33], [1.91, 9.32, 38.33], [1.91, 9.32, 35.78], [4.4, 9.32, 35.78], [4.39, 9.28, 33.17], [1.91, 9.25, 33.26], [1.9, 9.43, 30.78], [4.39, 9.41, 30.6], [4.4, 4.17, 48.41], [1.91, 4.17, 48.59], [1.91, 4.18, 46.04], [4.4, 4.17, 45.97], [4.4, 4.17, 43.45], [1.91, 4.17, 43.45], [1.91, 4.17, 40.89], [4.4, 4.17, 40.89], [4.4, 4.17, 38.33], [1.91, 4.17, 38.33], [1.91, 4.17, 35.78], [4.4, 4.17, 35.78], [4.4, 4.19, 33.28], [1.91, 4.24, 33.12], [1.91, 3.92, 30.59], [4.4, 3.92, 30.22], [1.91, 1.6, 48.41], [4.4, 1.59, 48.59], [4.4, 1.6, 46.04], [1.91, 1.59, 45.97], [1.91, 1.6, 43.45], [4.4, 1.6, 43.45], [4.4, 1.6, 40.89], [1.91, 1.6, 40.89], [1.91, 1.6, 38.33], [4.4, 1.6, 38.33], [4.4, 1.6, 35.78], [1.91, 1.6, 35.78], [1.91, 1.59, 33.34], [4.39, 1.63, 33.32], [4.38, 1.52, 30.86], [1.9, 1.54, 31.0], [1.91, 6.75, 48.41], [4.4, 6.74, 48.59], [4.4, 6.75, 46.04], [1.91, 6.74, 45.97], [1.91, 6.74, 43.45], [4.4, 6.74, 43.45], [4.4, 6.74, 40.89], [1.91, 6.74, 40.89], [1.91, 6.74, 38.33], [4.4, 6.74, 38.33], [4.4, 6.74, 35.78], [1.91, 6.74, 35.78], [1.91, 6.75, 33.18], [4.4, 6.71, 33.09], [4.43, 6.99, 30.33], [1.89, 6.87, 30.42]], "largest_force_eV_per_A": 0.067}, "run_times": ["structure search with the learned potential PET-MAD and D3 (144 atoms): 242 s on 16 vCPUs (Intel Xeon).", "r²SCAN+rVV10 potentials and edges of a bulk crystal in our DFT code, 2 runs (2 to 8 atoms): 5 to 7 s each on 16 vCPUs (AMD EPYC).", "HSE06 band edges of a bulk crystal in our DFT code, 2 runs (2 to 8 atoms): 4 to 9 s each on 16 vCPUs (AMD EPYC).", "r²SCAN+rVV10 relaxation of a slab in our DFT code, 5 runs (64 to 144 atoms): 32 to 280 s each on 16 vCPUs (AMD EPYC).", "r²SCAN+rVV10 single point of a slab in our DFT code, 5 runs (64 to 144 atoms): 19 to 87 s each on 16 vCPUs (AMD EPYC, Intel Xeon)."]}